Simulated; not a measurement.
{"series": "Thermal ALD from MoCp(CO)2(NO) and H2", "what_changes": "the film or its face", "about": "These values are gathered from the members' own records, and the series may have further members that aren't given here. A pair of members is compared in the methods that have both. The methods disagree on it if two put it in opposite orders, each by more than any stated margin, and it's otherwise too close to tell if one is within that margin. Signs are counted likewise. A percentage is null where the mean size is within the margin. Agreement between methods doesn't show that they're right.", "quantities": [{"quantity": "the lowest temperature at which one dose of the precursor by itself leaves a C atom a nm² in broken ligands, in K", "methods_and_checks": ["Our own mean-field simulations of thermal ALD on one face of the film, every 25 °C from 50 to 650 °C, with rate constants from plane-wave DFT: rev-vdW-DF2's structures and vibrations, and each functional's single points. Doses are 10 Pa of the precursor for 2 s and 100 Pa of each co-reactant for 10 s. optB88-vdW is close kin to rev-vdW-DF2, and RPBE has no dispersion, which can give a molecule a false barrier to landing. The model has only the film's own surface and buries free carbon only where a quantity says so, so it can miss the decomposition that ends a real window. It assumes that by-products never return, so that an uphill cycle can run, that a dose of Si or B limits itself, and that just one layer of a compound film can react in a cycle, and mixes freely. It also assumes that H and a co-reactant's own species don't crowd the precursor's, though in DFT's layers they do. Many windows rest on that, so a note gives rev-vdW-DF2's value with shared crowding where it differs. Each cycle has its own list of steps, whose choice can change a carbon-bearing precursor's growth hundreds of times, and decide whether there is any. A full layer can jam, since a step's products need their whole size in it, which can give a false lack of growth. Growth can be very sensitive to those sizes: making one residue 7% smaller cut one cycle's a hundredfold, and giving fragments that differ only in H their own sizes, in place of one, moved some onsets by over 200 K, in several functionals alike. Growth counts as the film's where it's near its composition, the precursor doesn't go on depositing with its residues, and no one foreign solid stays favoured, with over one atom a nm² of its foreign elements on the face, through all the doses (in unlimited growth, the precursor's) of the last cycle, or of most of the last ones where they swing. One usually is after some dose, so a real film may be impure. Growth doesn't count as self-limited where a longer dose of the precursor, or of a co-reactant with Al or Zn, was found to raise the deposit steeply, to several layers. All four functionals put every checked deposition from a halide, a carbonyl or RuO4 too far uphill, by about half of its enthalpy's mean size, so a lack of growth, or etching, may be false even where they agree. This model missed our pass mark against published processes (70% of each outcome right, and temperatures within 50 K, better than guessing their median and 75% in order). So did an earlier version, whose cases guided its changes. It ran at its own doses, on flat faces, and is fitted to no case, but wasn't built blind to any. Growth counted, self-limited or not, at any temperature that the paper tried, unless one foreign solid stayed favoured. The figures are rev-vdW-DF2's. Its new cases are too few for a pass. Of 6 processes that grew the metal, it grew it in 3, but all of those are just old cases with one more dose. In 6 that grew an oxide or a nitride, it grew no metal, but nothing else either. For 7 precursors, its temperatures of decomposition were a mean 219 K from the published ones (42% of the absolute temperature; +162 K with its sign), or 120 K (23%; +40 K) if their carbon can become graphite, against 85 K for guessing their median. Many of the published ones are only upper bounds, and one is disputed. On the old cases, which are no test of the changes, it grew the metal in 19 of the 24 that did (RPBE in 4, and rev-vdW-DF2 in 2 if every adsorbate crowds every other), and wrongly in 3 of the 11 that didn't. It was off by 78 K (16%; +58 K) in 18 lowest reported temperatures of growth, against 47 K for guessing, and by 267 K (50%; +255 K) in 8 of decomposition, or 126 K (24%; +37 K) with graphite, against 86 K. Temperatures outside 50 to 650 °C count as those ends, and without graphite 9 of the 15 precursors didn't decompose below 650 °C. Most of the processes that grew the metal burn the ligands of Ru, Rh or Ir, and none confirms the model's growth from a chloride, or of a silicide or an aluminide. The model also missed our pass mark on published processes for Co, Cu, Ni, Pt, W and four nitrides, with no silicide or aluminide among them. They were listed beforehand, but the model was then changed after runs on closely related cycles, and a few weren't calculated. In rev-vdW-DF2 it grew the metal in 13 of 15 that did (7 if every adsorbate crowds every other, and 4 in RPBE), though two of those were only a Cu precursor's own decomposition. The count stayed at 13 until more of nitrogen's steps were added, which made it 14, but that came after these results had been seen, so the gain is no test. It grew the metal in just 2 of 12 more that had been set aside as poorer tests. It grew a conducting nitride in 2 of 10 that did, and only from 450 °C. Of 28 that gave an oxide, another nitride or nothing, it wrongly grew the conductor in 11 (4 with that crowding), and nothing in 14. With O₂ or O₃ as the only co-reactant, all 12 processes of Co, Cu, Ni and W really gave oxides, but it gave the metal in 7. It was off by a mean 122 K (23% of the absolute temperature; +89 K with its sign) in 11 lowest reported temperatures of growth, most of all on the nitrides, against 79 K for guessing their median. In 11 temperatures of decomposition, many only bounds and none on Cu or Ni, it was off by 264 K (51%; +264 K), or 135 K (26%; +84 K) with graphite, against 66 K. Those figures count as 650 °C the 2 that didn't grow below that, and the 7 that didn't decompose (1 with graphite)."], "members": [{"member": "Mo(110)", "note": "With shared crowding, 698 K. The precursor's carbon has no sink in the model's main runs, so any that stays shuts the face, and limits the growth by assumption. A lack of deposition by the precursor alone, or a window's upper end, is therefore no sign that it's stable. In the other limit, if its carbon can also become graphite with no barrier, which may be too easy, the precursor alone first goes on depositing at 575 °C in rev-vdW-DF2. Only bare C atoms and chains become graphite, so any other fragments can jam the face, and delay that by over 100 K.", "rev-vdW-DF2": 673.0, "r²SCAN+rVV10": 723.0, "optB88-vdW": 698.0, "RPBE": 648.0}, {"member": "Mo(111)", "note": "With shared crowding, 398 K. As the precursor lands, a ligand already lets go of much of its hold on the metal, so its binding includes that, and its first barriers aren't those of the whole molecule. Whether a search finds such a form is partly chance, and can make similar precursors' binding differ by over 2 eV. The precursor's carbon has no sink in the model's main runs, so any that stays shuts the face, and limits the growth by assumption. A lack of deposition by the precursor alone, or a window's upper end, is therefore no sign that it's stable. In the other limit, if its carbon can also become graphite with no barrier, which may be too easy, the precursor alone first goes on depositing at 300 °C in rev-vdW-DF2. Only bare C atoms and chains become graphite, so any other fragments can jam the face, and delay that by over 100 K.", "rev-vdW-DF2": 373.0, "r²SCAN+rVV10": 398.0, "optB88-vdW": 398.0, "RPBE": 423.0}, {"member": "Mo(321)", "note": "Perhaps lower in rev-vdW-DF2, r²SCAN+rVV10 and optB88-vdW. In the model all sites are alike, and each fragment and top has the best place that was found, so on this face every site can act as the step's edge, and the terraces have no paths of their own. The precursor's carbon has no sink in the model's main runs, so any that stays shuts the face, and limits the growth by assumption. A lack of deposition by the precursor alone, or a window's upper end, is therefore no sign that it's stable. In the other limit, if its carbon can also become graphite with no barrier, which may be too easy, the precursor alone first goes on depositing at 525 °C in rev-vdW-DF2. Only bare C atoms and chains become graphite, so any other fragments can jam the face, and delay that by over 100 K. Near or below the simulated amounts of C*, DFT's layers rebuild the face or react, so their saturation is unsure, and a real face may go on reacting.", "rev-vdW-DF2": 323.0, "r²SCAN+rVV10": 323.0, "optB88-vdW": 323.0, "RPBE": 373.0}], "agreement": {"margin": 25.0, "all methods but RPBE": {"on_each_member's_sign": {"agree": 3, "disagree": 0}, "on_each_pair's_order": {"agree": 3, "disagree": 0}}, "all methods": {"on_each_member's_sign": {"agree": 3, "disagree": 0}, "on_each_pair's_order": {"agree": 3, "disagree": 0}}, "r²SCAN+rVV10 against rev-vdW-DF2": {"on_each_member's_sign": {"agree": 3, "disagree": 0}, "on_each_pair's_order": {"agree": 3, "disagree": 0}, "mean_difference": 25.0, "mean_absolute_difference_as_percent_of_the_mean_size": 5.5, "mean_absolute_difference_in_changes_between_members_as_percent_of_their_mean_size": 14.3}, "optB88-vdW against rev-vdW-DF2": {"on_each_member's_sign": {"agree": 3, "disagree": 0}, "on_each_pair's_order": {"agree": 3, "disagree": 0}, "mean_difference": 16.7, "mean_absolute_difference_as_percent_of_the_mean_size": 3.7, "mean_absolute_difference_in_changes_between_members_as_percent_of_their_mean_size": 7.1}, "RPBE against rev-vdW-DF2": {"on_each_member's_sign": {"agree": 3, "disagree": 0}, "on_each_pair's_order": {"agree": 3, "disagree": 0}, "mean_difference": 25.0, "mean_absolute_difference_as_percent_of_the_mean_size": 9.1, "mean_absolute_difference_in_changes_between_members_as_percent_of_their_mean_size": 21.4}}}, {"quantity": "the lowest temperature at which the precursor by itself goes on depositing if its carbon can also become graphite with no barrier, in K", "methods_and_checks": ["Our own mean-field simulations of thermal ALD on one face of the film, every 25 °C from 50 to 650 °C, with rate constants from plane-wave DFT: rev-vdW-DF2's structures and vibrations, and each functional's single points. Doses are 10 Pa of the precursor for 2 s and 100 Pa of each co-reactant for 10 s. optB88-vdW is close kin to rev-vdW-DF2, and RPBE has no dispersion, which can give a molecule a false barrier to landing. The model has only the film's own surface and buries free carbon only where a quantity says so, so it can miss the decomposition that ends a real window. It assumes that by-products never return, so that an uphill cycle can run, that a dose of Si or B limits itself, and that just one layer of a compound film can react in a cycle, and mixes freely. It also assumes that H and a co-reactant's own species don't crowd the precursor's, though in DFT's layers they do. Many windows rest on that, so a note gives rev-vdW-DF2's value with shared crowding where it differs. Each cycle has its own list of steps, whose choice can change a carbon-bearing precursor's growth hundreds of times, and decide whether there is any. A full layer can jam, since a step's products need their whole size in it, which can give a false lack of growth. Growth can be very sensitive to those sizes: making one residue 7% smaller cut one cycle's a hundredfold, and giving fragments that differ only in H their own sizes, in place of one, moved some onsets by over 200 K, in several functionals alike. Growth counts as the film's where it's near its composition, the precursor doesn't go on depositing with its residues, and no one foreign solid stays favoured, with over one atom a nm² of its foreign elements on the face, through all the doses (in unlimited growth, the precursor's) of the last cycle, or of most of the last ones where they swing. One usually is after some dose, so a real film may be impure. Growth doesn't count as self-limited where a longer dose of the precursor, or of a co-reactant with Al or Zn, was found to raise the deposit steeply, to several layers. All four functionals put every checked deposition from a halide, a carbonyl or RuO4 too far uphill, by about half of its enthalpy's mean size, so a lack of growth, or etching, may be false even where they agree. This model missed our pass mark against published processes (70% of each outcome right, and temperatures within 50 K, better than guessing their median and 75% in order). So did an earlier version, whose cases guided its changes. It ran at its own doses, on flat faces, and is fitted to no case, but wasn't built blind to any. Growth counted, self-limited or not, at any temperature that the paper tried, unless one foreign solid stayed favoured. The figures are rev-vdW-DF2's. Its new cases are too few for a pass. Of 6 processes that grew the metal, it grew it in 3, but all of those are just old cases with one more dose. In 6 that grew an oxide or a nitride, it grew no metal, but nothing else either. For 7 precursors, its temperatures of decomposition were a mean 219 K from the published ones (42% of the absolute temperature; +162 K with its sign), or 120 K (23%; +40 K) if their carbon can become graphite, against 85 K for guessing their median. Many of the published ones are only upper bounds, and one is disputed. On the old cases, which are no test of the changes, it grew the metal in 19 of the 24 that did (RPBE in 4, and rev-vdW-DF2 in 2 if every adsorbate crowds every other), and wrongly in 3 of the 11 that didn't. It was off by 78 K (16%; +58 K) in 18 lowest reported temperatures of growth, against 47 K for guessing, and by 267 K (50%; +255 K) in 8 of decomposition, or 126 K (24%; +37 K) with graphite, against 86 K. Temperatures outside 50 to 650 °C count as those ends, and without graphite 9 of the 15 precursors didn't decompose below 650 °C. Most of the processes that grew the metal burn the ligands of Ru, Rh or Ir, and none confirms the model's growth from a chloride, or of a silicide or an aluminide. The model also missed our pass mark on published processes for Co, Cu, Ni, Pt, W and four nitrides, with no silicide or aluminide among them. They were listed beforehand, but the model was then changed after runs on closely related cycles, and a few weren't calculated. In rev-vdW-DF2 it grew the metal in 13 of 15 that did (7 if every adsorbate crowds every other, and 4 in RPBE), though two of those were only a Cu precursor's own decomposition. The count stayed at 13 until more of nitrogen's steps were added, which made it 14, but that came after these results had been seen, so the gain is no test. It grew the metal in just 2 of 12 more that had been set aside as poorer tests. It grew a conducting nitride in 2 of 10 that did, and only from 450 °C. Of 28 that gave an oxide, another nitride or nothing, it wrongly grew the conductor in 11 (4 with that crowding), and nothing in 14. With O₂ or O₃ as the only co-reactant, all 12 processes of Co, Cu, Ni and W really gave oxides, but it gave the metal in 7. It was off by a mean 122 K (23% of the absolute temperature; +89 K with its sign) in 11 lowest reported temperatures of growth, most of all on the nitrides, against 79 K for guessing their median. In 11 temperatures of decomposition, many only bounds and none on Cu or Ni, it was off by 264 K (51%; +264 K), or 135 K (26%; +84 K) with graphite, against 66 K. Those figures count as 650 °C the 2 that didn't grow below that, and the 7 that didn't decompose (1 with graphite)."], "members": [{"member": "Mo(110)", "note": "The precursor's carbon has no sink in the model's main runs, so any that stays shuts the face, and limits the growth by assumption. A lack of deposition by the precursor alone, or a window's upper end, is therefore no sign that it's stable. In the other limit, if its carbon can also become graphite with no barrier, which may be too easy, the precursor alone first goes on depositing at 575 °C in rev-vdW-DF2. Only bare C atoms and chains become graphite, so any other fragments can jam the face, and delay that by over 100 K.", "rev-vdW-DF2": 848.0, "r²SCAN+rVV10": 923.0, "optB88-vdW": 823.0, "RPBE": 873.0}, {"member": "Mo(111)", "note": "With shared crowding, 598 K. As the precursor lands, a ligand already lets go of much of its hold on the metal, so its binding includes that, and its first barriers aren't those of the whole molecule. Whether a search finds such a form is partly chance, and can make similar precursors' binding differ by over 2 eV. The precursor's carbon has no sink in the model's main runs, so any that stays shuts the face, and limits the growth by assumption. A lack of deposition by the precursor alone, or a window's upper end, is therefore no sign that it's stable. In the other limit, if its carbon can also become graphite with no barrier, which may be too easy, the precursor alone first goes on depositing at 300 °C in rev-vdW-DF2. Only bare C atoms and chains become graphite, so any other fragments can jam the face, and delay that by over 100 K.", "rev-vdW-DF2": 573.0, "r²SCAN+rVV10": 598.0, "optB88-vdW": 498.0, "RPBE": 673.0}, {"member": "Mo(321)", "note": "In the model all sites are alike, and each fragment and top has the best place that was found, so on this face every site can act as the step's edge, and the terraces have no paths of their own. The precursor's carbon has no sink in the model's main runs, so any that stays shuts the face, and limits the growth by assumption. A lack of deposition by the precursor alone, or a window's upper end, is therefore no sign that it's stable. In the other limit, if its carbon can also become graphite with no barrier, which may be too easy, the precursor alone first goes on depositing at 525 °C in rev-vdW-DF2. Only bare C atoms and chains become graphite, so any other fragments can jam the face, and delay that by over 100 K. Near or below the simulated amounts of C*, DFT's layers rebuild the face or react, so their saturation is unsure, and a real face may go on reacting.", "rev-vdW-DF2": 798.0, "r²SCAN+rVV10": 873.0, "optB88-vdW": 798.0, "RPBE": 673.0}], "agreement": {"margin": 25.0, "all methods but RPBE": {"on_each_member's_sign": {"agree": 3, "disagree": 0}, "on_each_pair's_order": {"agree": 2, "disagree": 0, "too_close_to_tell": 1}}, "all methods": {"on_each_member's_sign": {"agree": 3, "disagree": 0}, "on_each_pair's_order": {"agree": 1, "disagree": 0, "too_close_to_tell": 2}}, "r²SCAN+rVV10 against rev-vdW-DF2": {"on_each_member's_sign": {"agree": 3, "disagree": 0}, "on_each_pair's_order": {"agree": 3, "disagree": 0}, "mean_difference": 58.3, "mean_absolute_difference_as_percent_of_the_mean_size": 7.9, "mean_absolute_difference_in_changes_between_members_as_percent_of_their_mean_size": 18.2}, "optB88-vdW against rev-vdW-DF2": {"on_each_member's_sign": {"agree": 3, "disagree": 0}, "on_each_pair's_order": {"agree": 2, "disagree": 0, "too_close_to_tell": 1}, "mean_difference": -33.3, "mean_absolute_difference_as_percent_of_the_mean_size": 4.5, "mean_absolute_difference_in_changes_between_members_as_percent_of_their_mean_size": 27.3}, "RPBE against rev-vdW-DF2": {"on_each_member's_sign": {"agree": 3, "disagree": 0}, "on_each_pair's_order": {"agree": 2, "disagree": 0, "too_close_to_tell": 1}, "mean_difference": 0.0, "mean_absolute_difference_as_percent_of_the_mean_size": 11.3, "mean_absolute_difference_in_changes_between_members_as_percent_of_their_mean_size": 81.8}}}, {"quantity": "the width of the film's window of self-limited growth up to 400 °C, in K (25 for each temperature in it)", "methods_and_checks": ["Our own mean-field simulations of thermal ALD on one face of the film, every 25 °C from 50 to 650 °C, with rate constants from plane-wave DFT: rev-vdW-DF2's structures and vibrations, and each functional's single points. Doses are 10 Pa of the precursor for 2 s and 100 Pa of each co-reactant for 10 s. optB88-vdW is close kin to rev-vdW-DF2, and RPBE has no dispersion, which can give a molecule a false barrier to landing. The model has only the film's own surface and buries free carbon only where a quantity says so, so it can miss the decomposition that ends a real window. It assumes that by-products never return, so that an uphill cycle can run, that a dose of Si or B limits itself, and that just one layer of a compound film can react in a cycle, and mixes freely. It also assumes that H and a co-reactant's own species don't crowd the precursor's, though in DFT's layers they do. Many windows rest on that, so a note gives rev-vdW-DF2's value with shared crowding where it differs. Each cycle has its own list of steps, whose choice can change a carbon-bearing precursor's growth hundreds of times, and decide whether there is any. A full layer can jam, since a step's products need their whole size in it, which can give a false lack of growth. Growth can be very sensitive to those sizes: making one residue 7% smaller cut one cycle's a hundredfold, and giving fragments that differ only in H their own sizes, in place of one, moved some onsets by over 200 K, in several functionals alike. Growth counts as the film's where it's near its composition, the precursor doesn't go on depositing with its residues, and no one foreign solid stays favoured, with over one atom a nm² of its foreign elements on the face, through all the doses (in unlimited growth, the precursor's) of the last cycle, or of most of the last ones where they swing. One usually is after some dose, so a real film may be impure. Growth doesn't count as self-limited where a longer dose of the precursor, or of a co-reactant with Al or Zn, was found to raise the deposit steeply, to several layers. All four functionals put every checked deposition from a halide, a carbonyl or RuO4 too far uphill, by about half of its enthalpy's mean size, so a lack of growth, or etching, may be false even where they agree. This model missed our pass mark against published processes (70% of each outcome right, and temperatures within 50 K, better than guessing their median and 75% in order). So did an earlier version, whose cases guided its changes. It ran at its own doses, on flat faces, and is fitted to no case, but wasn't built blind to any. Growth counted, self-limited or not, at any temperature that the paper tried, unless one foreign solid stayed favoured. The figures are rev-vdW-DF2's. Its new cases are too few for a pass. Of 6 processes that grew the metal, it grew it in 3, but all of those are just old cases with one more dose. In 6 that grew an oxide or a nitride, it grew no metal, but nothing else either. For 7 precursors, its temperatures of decomposition were a mean 219 K from the published ones (42% of the absolute temperature; +162 K with its sign), or 120 K (23%; +40 K) if their carbon can become graphite, against 85 K for guessing their median. Many of the published ones are only upper bounds, and one is disputed. On the old cases, which are no test of the changes, it grew the metal in 19 of the 24 that did (RPBE in 4, and rev-vdW-DF2 in 2 if every adsorbate crowds every other), and wrongly in 3 of the 11 that didn't. It was off by 78 K (16%; +58 K) in 18 lowest reported temperatures of growth, against 47 K for guessing, and by 267 K (50%; +255 K) in 8 of decomposition, or 126 K (24%; +37 K) with graphite, against 86 K. Temperatures outside 50 to 650 °C count as those ends, and without graphite 9 of the 15 precursors didn't decompose below 650 °C. Most of the processes that grew the metal burn the ligands of Ru, Rh or Ir, and none confirms the model's growth from a chloride, or of a silicide or an aluminide. The model also missed our pass mark on published processes for Co, Cu, Ni, Pt, W and four nitrides, with no silicide or aluminide among them. They were listed beforehand, but the model was then changed after runs on closely related cycles, and a few weren't calculated. In rev-vdW-DF2 it grew the metal in 13 of 15 that did (7 if every adsorbate crowds every other, and 4 in RPBE), though two of those were only a Cu precursor's own decomposition. The count stayed at 13 until more of nitrogen's steps were added, which made it 14, but that came after these results had been seen, so the gain is no test. It grew the metal in just 2 of 12 more that had been set aside as poorer tests. It grew a conducting nitride in 2 of 10 that did, and only from 450 °C. Of 28 that gave an oxide, another nitride or nothing, it wrongly grew the conductor in 11 (4 with that crowding), and nothing in 14. With O₂ or O₃ as the only co-reactant, all 12 processes of Co, Cu, Ni and W really gave oxides, but it gave the metal in 7. It was off by a mean 122 K (23% of the absolute temperature; +89 K with its sign) in 11 lowest reported temperatures of growth, most of all on the nitrides, against 79 K for guessing their median. In 11 temperatures of decomposition, many only bounds and none on Cu or Ni, it was off by 264 K (51%; +264 K), or 135 K (26%; +84 K) with graphite, against 66 K. Those figures count as 650 °C the 2 that didn't grow below that, and the 7 that didn't decompose (1 with graphite)."], "members": [{"member": "Mo(110)", "note": "The precursor's carbon has no sink in the model's main runs, so any that stays shuts the face, and limits the growth by assumption. A lack of deposition by the precursor alone, or a window's upper end, is therefore no sign that it's stable. In the other limit, if its carbon can also become graphite with no barrier, which may be too easy, the precursor alone first goes on depositing at 575 °C in rev-vdW-DF2. Only bare C atoms and chains become graphite, so any other fragments can jam the face, and delay that by over 100 K.", "rev-vdW-DF2": 0.0, "r²SCAN+rVV10": 0.0, "optB88-vdW": 0.0, "RPBE": 0.0}, {"member": "Mo(111)", "note": "As the precursor lands, a ligand already lets go of much of its hold on the metal, so its binding includes that, and its first barriers aren't those of the whole molecule. Whether a search finds such a form is partly chance, and can make similar precursors' binding differ by over 2 eV. The precursor's carbon has no sink in the model's main runs, so any that stays shuts the face, and limits the growth by assumption. A lack of deposition by the precursor alone, or a window's upper end, is therefore no sign that it's stable. In the other limit, if its carbon can also become graphite with no barrier, which may be too easy, the precursor alone first goes on depositing at 300 °C in rev-vdW-DF2. Only bare C atoms and chains become graphite, so any other fragments can jam the face, and delay that by over 100 K.", "rev-vdW-DF2": 0.0, "r²SCAN+rVV10": 0.0, "optB88-vdW": 0.0, "RPBE": 0.0}, {"member": "Mo(321)", "note": "In the model all sites are alike, and each fragment and top has the best place that was found, so on this face every site can act as the step's edge, and the terraces have no paths of their own. The precursor's carbon has no sink in the model's main runs, so any that stays shuts the face, and limits the growth by assumption. A lack of deposition by the precursor alone, or a window's upper end, is therefore no sign that it's stable. In the other limit, if its carbon can also become graphite with no barrier, which may be too easy, the precursor alone first goes on depositing at 525 °C in rev-vdW-DF2. Only bare C atoms and chains become graphite, so any other fragments can jam the face, and delay that by over 100 K. Near or below the simulated amounts of C*, DFT's layers rebuild the face or react, so their saturation is unsure, and a real face may go on reacting.", "rev-vdW-DF2": 0.0, "r²SCAN+rVV10": 0.0, "optB88-vdW": 0.0, "RPBE": 0.0}], "agreement": {"margin": 25.0, "all methods but RPBE": {"on_each_member's_sign": {"agree": 0, "disagree": 0, "too_close_to_tell": 3}, "on_each_pair's_order": {"agree": 0, "disagree": 0, "too_close_to_tell": 3}}, "all methods": {"on_each_member's_sign": {"agree": 0, "disagree": 0, "too_close_to_tell": 3}, "on_each_pair's_order": {"agree": 0, "disagree": 0, "too_close_to_tell": 3}}, "r²SCAN+rVV10 against rev-vdW-DF2": {"on_each_member's_sign": {"agree": 0, "disagree": 0, "too_close_to_tell": 3}, "on_each_pair's_order": {"agree": 0, "disagree": 0, "too_close_to_tell": 3}, "mean_difference": 0.0, "mean_absolute_difference_as_percent_of_the_mean_size": null, "mean_absolute_difference_in_changes_between_members_as_percent_of_their_mean_size": null}, "optB88-vdW against rev-vdW-DF2": {"on_each_member's_sign": {"agree": 0, "disagree": 0, "too_close_to_tell": 3}, "on_each_pair's_order": {"agree": 0, "disagree": 0, "too_close_to_tell": 3}, "mean_difference": 0.0, "mean_absolute_difference_as_percent_of_the_mean_size": null, "mean_absolute_difference_in_changes_between_members_as_percent_of_their_mean_size": null}, "RPBE against rev-vdW-DF2": {"on_each_member's_sign": {"agree": 0, "disagree": 0, "too_close_to_tell": 3}, "on_each_pair's_order": {"agree": 0, "disagree": 0, "too_close_to_tell": 3}, "mean_difference": 0.0, "mean_absolute_difference_as_percent_of_the_mean_size": null, "mean_absolute_difference_in_changes_between_members_as_percent_of_their_mean_size": null}}}]}